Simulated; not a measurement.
{"formula": "Sr4Hf3ZrO12", "space_group": "P-1", "property": "elastic stiffness", "method": {"name": "r²SCAN, from the stresses under strains of about 1% with the atoms relaxed, at 0 K", "program": "dft", "known_error": "In our tests of r²SCAN on semiconductors and insulators without moments, the bulk modulus was typically 6% from the measured one (167 crystals), and the shear modulus 4%, mostly too high (57)."}, "notes": ["The constants are the independent ones, in Voigt's notation, with x along a and y in the plane of a and b.", "The first three moduli are a polycrystal's, as Hill's means of Reuss's and Voigt's bounds, and they give the sound speeds and the Debye temperature. The hydrostatic bulk modulus is a single crystal's, in the limit of zero pressure. The minimum conductivity is Cahill's estimate of what vibrations alone would carry in the same solid fully disordered, at high temperature, and isn't the crystal's.", "An elastically stable crystal can still have unstable vibrations.", "The values leave out spin–orbit coupling.", "The remaining notes are on the crystal's structure and ground state.", "The gap in r²SCAN is typically 20 to 30% too narrow, by our tests."], "values": {"bulk_modulus_GPa": 165, "shear_modulus_GPa": 94.8, "young_modulus_GPa": 239, "poisson_ratio": 0.26, "elastically_stable": true, "elastic_constants_GPa": {"C11": 281, "C12": 115, "C13": 103, "C22": 285, "C23": 90.4, "C33": 301, "C44": 98.0, "C55": 92.4, "C66": 99.2, "C14": 0.1, "C15": -0.2, "C16": 0.0, "C24": 0.8, "C25": 0.0, "C26": -0.1, "C34": 1.2, "C35": 0.1, "C36": -0.2, "C45": -0.1, "C46": 0.1, "C56": 0.2}, "density_g_per_cm3": 7.08, "hydrostatic_bulk_modulus_GPa": 165, "bulk_modulus_bounds_GPa": [165, 165], "shear_modulus_bounds_GPa": [94.5, 95.1], "universal_anisotropy_index": 0.03, "bulk_over_shear_modulus": 1.74, "young_moduli_along_x_y_z_GPa": [218, 228, 254], "linear_compressibilities_along_x_y_z_per_TPa": [1.96, 2.07, 2.02], "longitudinal_sound_speed_km_per_s": 6.42, "transverse_sound_speed_km_per_s": 3.66, "mean_sound_speed_km_per_s": 4.07, "debye_temperature_K": 506, "minimum_lattice_thermal_conductivity_W_per_m_K": 1.3}, "structure": {"cell": {"a": 5.775, "b": 5.808, "c": 8.176, "alpha": 89.99, "beta": 89.99, "gamma": 90}, "sites": [["Sr", "2i", 0.0059, 0.4725, 0.2493], ["Sr", "2i", 0.4941, 0.9727, 0.2493], ["Hf", "1a", 0, 0, 0], ["Hf", "1b", 0, 0, 0.5], ["Hf", "1e", 0.5, 0.5, 0], ["Zr", "1h", 0.5, 0.5, 0.5], ["O", "2i", 0.0701, 0.9843, 0.7501], ["O", "2i", 0.2139, 0.716, 0.4629], ["O", "2i", 0.2184, 0.7185, 0.0368], ["O", "2i", 0.2816, 0.2184, 0.0371], ["O", "2i", 0.284, 0.2142, 0.4627], ["O", "2i", 0.4291, 0.4836, 0.7511]], "relaxed_in": "r²SCAN", "starting_structure": "a guess, made by putting other elements into another crystal's structure, and relaxing or resizing it with learned potentials"}, "ground_state": {"method": "r²SCAN", "program": "dft", "energy_above_hull_meV_per_atom": 0, "magnetic_order": "none"}, "run_times": {"this_property": ["r²SCAN relaxation in a fixed cell for the elastic constants, 13 runs (20 atoms, 64 k-points): from 13 s (1 step) to 25 s (5 steps) on 16 vCPUs (AMD EPYC), summing to 4.5 min."]}}